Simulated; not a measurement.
{"formula": "La4MnSe7", "space_group": "Cm", "property": "effective masses", "method": {"name": "r²SCAN+rVV10 without spin–orbit coupling or phonons, as the bare bands' conductivity masses, averaged over each edge's carriers at 300 K", "program": "The DFT code and BoltzTraP2 26.3.1", "known_error": "We have no test on magnets or on bands as narrow as its holes', whose masses depend strongly on the functional, and whose real carriers often hop as small polarons."}, "notes": ["A carrier's mass is the harmonic mean over directions.", "The distance to the next band is the least at one k-point, among the states within 0.1 eV of the edge.", "The masses are averaged over magnetic domains.", "The moments are held in their order, which a real crystal may have lost at 300 K. Another order, even of nearly the same energy, can halve or double a heavy mass.", "The remaining notes are on the crystal's structure and ground state.", "Without a U, the gap in r²SCAN+rVV10 of a compound with moments on an open d shell can be several times too narrow.", "r²SCAN+rVV10 can choose the wrong magnetic order, or give one to a crystal that really has none."], "structure": {"cell": {"a": 13.618, "b": 4.175, "c": 12.253, "beta": 105.72}, "sites": [["La", "2a", 0, 0, 0], ["La", "2a", 0.1083, 0, 0.4507], ["La", "2a", 0.3104, 0, 0.2194], ["La", "2a", 0.6934, 0, 0.8046], ["Mn", "2a", 0.8775, 0, 0.5823], ["Se", "2a", 0.0307, 0, 0.7725], ["Se", "2a", 0.2762, 0, 0.6614], ["Se", "2a", 0.3365, 0, 0.962], ["Se", "2a", 0.4762, 0, 0.5039], ["Se", "2a", 0.6614, 0, 0.0636], ["Se", "2a", 0.7394, 0, 0.3757], ["Se", "2a", 0.9646, 0, 0.2251]], "relaxed_in": "r²SCAN+rVV10", "starting_structure": "a guess, made by putting other elements into another crystal's structure, and relaxing or resizing it with learned potentials"}, "values": {"electron_mass_mₑ": 0.68, "electron_masses_by_direction_mₑ": {"along b": 0.41, "along a": 0.71, "normal to the ab plane": 1.8}, "electron_density_of_states_mass_mₑ": 0.76, "effective_density_of_conduction_states_at_300_K_per_cm3": 1.7e+19, "distance_to_the_next_conduction_band_of_its_spin_eV": 0.33, "hole_mass_mₑ": 3.4, "hole_masses_by_direction_mₑ": {"at 16° from [101]": 2.1, "along b": 3.9, "at 10° from [10−1]": 6.0}, "hole_density_of_states_mass_mₑ": 3.9, "effective_density_of_valence_states_at_300_K_per_cm3": 1.9e+20, "distance_to_the_next_valence_band_of_its_spin_eV": 0.06}, "ground_state": {"method": "r²SCAN+rVV10", "program": "dft", "energy_above_hull_meV_per_atom": 69, "magnetic_order": "antiferromagnetic"}, "notes_on_the_results": {"notes": ["The magnetic cell is twice as large as the crystal's primitive cell. That folds the bands, so the next band can be the same one, brought from another wavevector."]}, "run_times": {"this_property": ["r²SCAN+rVV10 single point with band energies, 6 runs (24 atoms, 72 k-points, spin-polarised): from 36 s (bands at 1 k-point) to 8.3 min (bands at 320 k-points) on 16 vCPUs (AMD EPYC), summing to 32 min.", "BoltzTraP2, band interpolation and Boltzmann transport (24 atoms, 14 bands, 557 irreducible k-points): 6 s on 4 vCPUs (AMD EPYC).", "Together these used 8.6 vCPU-hours."]}}